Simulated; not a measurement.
{"formula": "Y3Ag2Si3", "space_group": "Cmcm", "property": "plasma frequency and Fermi velocity", "method": {"name": "r²SCAN", "program": "The DFT code and BoltzTraP2 26.3.1", "known_error": "In our tests on 28 metals, its plasma frequencies missed the measured ones by 13% in the median and were mostly too high, most of all in the magnets Fe and FeSn, at 1.7 and 2.6 times the measured."}, "notes": ["BoltzTraP2 interpolated the bands from 303 irreducible k-points. The sums over the Fermi surface are at 300 K, without spin–orbit coupling. The plasma frequency is Drude's, unscreened. All electrons are taken to have one mean free path λ, which isn't calculated. Correlations that make electrons heavier are left out.", "These are the figures of the magnetic order that is given, and can change much with that order.", "The remaining notes are on the crystal's structure and ground state.", "r²SCAN can give a metal moments that are too large, or that the real one lacks, and can choose the wrong order."], "caution": "The crystal's structure or ground state is in some doubt; see the notes after the results.", "values": {"plasma_frequency_eV": 2.37, "rms_fermi_velocity_1e5_m_per_s": 4.46, "resistivity_times_mean_free_path_1e-16_ohm_m2": 42.6, "lowest_plasma_frequency_eV": 1.75, "highest_plasma_frequency_eV": 2.8, "resistivity_times_mean_free_path_along_best_axis_1e-16_ohm_m2": 33.0, "resistivity_times_mean_free_path_along_worst_axis_1e-16_ohm_m2": 68.3, "spin_polarisation_of_current_percent": 23}, "structure": {"cell": {"a": 4.238, "b": 11.011, "c": 14.055}, "sites": [["Y", "4c", 0, 0.1377, 0.25], ["Y", "8f", 0, 0.4255, 0.1179], ["Ag", "8f", 0, 0.2821, 0.5814], ["Si", "4c", 0, 0.8362, 0.25], ["Si", "8f", 0, 0.0926, 0.0437]], "relaxed_in": "r²SCAN", "starting_structure": "a guess, made by putting other elements into a known structure and scaling its cell"}, "ground_state": {"method": "r²SCAN", "program": "dft", "energy_above_hull_meV_per_atom": 43, "magnetic_order": "ferromagnetic", "kind_of_order_is_decided_in_this_method": false}, "notes_on_the_results": {"notes": ["The plasma frequency is 2.80 eV along b, 2.44 along a and 1.75 along c, with a root mean square of 2.37.", "The resistivity times λ is 33.0 × 10⁻¹⁶ Ω m² along b, 39.3 along a and 68.3 along c, with a harmonic mean of 42.6.", "The mean plasma frequency is 1.85 eV for the majority spin and 1.47 eV for the minority spin, which add in squares. In these sums the two spins have 0.13 and 0.09 states per eV and atom, with root-mean-square velocities of 4.48 and 4.42 × 10⁵ m/s. With one relaxation time, the current's spin polarisation is 23%, in favour of the majority spin.", "The remaining notes are on the crystal's structure and ground state.", "The crystal's relaxation moved far from the starting structure.", "The magnetic order is undecided, since the lowest states are too close to rank with confidence."]}, "run_times": {"this_property": ["r²SCAN single point with band energies, 5 runs (16 atoms, 288 k-points, spin-polarised): from 33 s (bands at 60 k-points) to 1.7 min (bands at 303 k-points) on 16 vCPUs, summing to 5.7 min.", "BoltzTraP2, band interpolation and Boltzmann transport, 3 runs (16 atoms, 15 bands): from 4 s (60 irreducible k-points) to 5 s (134 irreducible k-points) on 4 vCPUs (AMD EPYC), summing to 13 s.", "Together these used 92 vCPU-minutes."]}}